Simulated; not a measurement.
{"material": "Pm-3m CsAu(110) on Fm-3m MnO(100)", "family": "junctions of semiconductors and insulators", "design": {"substrate": "MnO", "film": "CsAu", "fit": 1}, "method": "One abrupt interface between two stoichiometric slabs in vacuum, at 0 K, with the film strained to the substrate. Indices are on the axes of each space group's standard setting. Each crystal was relaxed beforehand in r²SCAN+rVV10 in VASP. The learned potential PET-MAD ranked its faces and endings, and with D3 chose the arrangement, and but for magnetic metals and some other magnets set the film's thinning and inner displacements and each slab's far face, which DFT holds as they are. r²SCAN+rVV10 in our DFT code (PAW, 480 eV, dipole correction) relaxed up to 6 Å on each side of the interface, and the same atoms of each slab alone, for up to three pairs of endings. The values are those of the pair with the highest work of separation less the cost of its two cuts, which is the potential's less what the bare slabs gain in DFT. Band edges are those of the unstrained bulk crystals in HSE06, plus any spin–orbit shift from r²SCAN in VASP, lined up by the atoms' potentials in each slab's middle, and followed to the interface along any field there.", "check_against_measurements": {"summary": "The valence offsets were compared with published measurements on 103 pairs, whatever face was measured, and the conduction offsets on 40, many of them derived from measured gaps. They were 0.91 and 0.93 eV off (root mean square). Half of the valence offsets were within 0.38 eV, but 19 missed by over 1 eV, and the worst by 3.9 eV. Sorted afterwards, those with a face that is said to be made neutral by a partly filled plane, or with a warning of a field, did no better than predicting no change, and those with a gap of over 6 eV were about 1.2 eV off. The work and the dipole are unchecked. About a fifth of the library was added after this comparison: most of its magnets, ordered alloys and semimetals, every crystal of over 24 atoms, and those with Pr, Nd or a noble gas.", "properties": {"valence offset": {"bar": "missed, with a mean error in a change of 0.92 eV, against a bar of 0.35 and 1.76 for predicting no change", "least_change_taken_as_resolved": "0.95 eV"}, "conduction offset": {"bar": "missed, with a mean error in a change of 0.70 eV, against a bar of 0.35 and 1.42 for predicting no change", "least_change_taken_as_resolved": "0.95 eV"}}}, "known_limit": "Our DFT code often warns that a k-mesh, which is shifted off Γ, lacks the crystal's symmetry. For 107 bulk crystals with that warning, the HSE06 gaps were within 0.1 eV of VASP's. Its effect on the slabs is untested.", "warnings": ["HSE06 can miss a magnet's gap by over 1 eV. It makes those of iron(III)'s and chromium(III)'s oxides too wide, and those of manganese(II)'s compounds too narrow.", "Nothing tests how far the two crystals would react in time, or whether this interface could be grown. Other faces, endings or oxygen contents can give very different values."], "substrate": {"formula": "MnO", "space_group": "Fm-3m", "lattice_lengths_A": [4.399, 4.399, 4.399], "face": "(100)", "cells_in_the_ending": 1, "outer_planes_before_relaxing": "Mn₂O₂, Mn₂O₂ at 2.2 Å", "on_the_relaxed_bare_face": "each element's outermost atom lies at a depth of 0.0 Å for O and 0.0 Å for Mn", "space_group_note": "The group is that without the spins. The cell was relaxed in a magnetic order of lower symmetry.", "hse06_gap_eV": 3.01, "r2scan_rvv10_gap_without_spin_orbit_coupling_eV": 1.68, "spin_orbit_coupling_included": false, "bare_ionisation_energy_eV": 5.03, "bare_electron_affinity_eV": 2.02}, "film": {"formula": "CsAu", "space_group": "Pm-3m", "lattice_lengths_A": [4.21, 4.21, 4.21], "face": "(110)", "cells_in_the_ending": 1, "outer_planes_before_relaxing": "CsAu, CsAu at 3.0 Å", "on_the_relaxed_bare_face": "each element's outermost atom lies at a depth of 0.0 Å for Cs and 0.1 Å for Au", "note": "The lattice lengths are the unstrained crystal's, and the bare levels the strained film's.", "hse06_gap_eV": 1.07, "r2scan_rvv10_gap_without_spin_orbit_coupling_eV": 1.21, "spin_orbit_coupling_included": true, "bare_ionisation_energy_eV": 3.51, "bare_electron_affinity_eV": 2.44}, "fit": "3 cells of CsAu(110) on 4 of MnO(100), with [1-10] along [01-1], in 77.4 Å² and 192 atoms; the film is strained by +3.4% and −0.5% in the plane and −0.4% along its normal", "values": {"valence_offset_eV": 0.64, "conduction_offset_eV": -1.29, "work_of_separation_J_per_m2": 0.65, "shortest_distance_across_A": 2.75, "interface_dipole_eV": -0.88, "alignment": "straddling (type I), with the lower conduction edge in CsAu and the higher valence edge in CsAu"}, "standard_errors": {}, "definitions": {"valence_offset_eV": "The film's valence edge less the substrate's.", "conduction_offset_eV": "The film's conduction edge less the substrate's.", "work_of_separation_J_per_m2": "The energy to part the interface into two relaxed slabs, with the film still strained.", "shortest_distance_across_A": "The shortest distance between an atom of the substrate and one of the film.", "interface_dipole_eV": "How far joining raises the film's levels against the substrate's, from where a common vacuum level puts them."}, "search": ["the learned potential PET-MAD, with D3's dispersion, relaxed 32 placings, and has a work of separation of 0.38 J/m² for this one", "MnO ends, before relaxing and in one cell of its face, in Mn₂O₂, Mn₂O₂ at 2.2 Å", "CsAu ends, before relaxing and in one cell of its face, in CsAu, CsAu at 3.0 Å", "the potential has no spin, and was given Mg in place of Mn", "in the search, magnetic MnO kept its bulk's structure throughout"], "other_endings": [], "bonding": "shortest distance across 2.75 Å (Au–Mn, the film's atom first); contacts within 1.17 times their covalent radii and 0.7 Å of both atoms' shortest: Au–Mn 5.2 per nm² at 2.75–3.02 Å, Cs–Mn 5.2 per nm² at 3.26–3.52 Å, Cs–O 7.8 per nm² at 3.33–3.57 Å", "magnetism": ["bulk MnO is antiferromagnetic, with 4.4 µB on Mn, which came lowest from 3 collinear starts in VASP's r²SCAN before it was relaxed, by 50 meV for each magnetic atom; longer and non-collinear orders weren't tried, and the real crystal's may differ", "in our DFT code's spheres, which differ from VASP's, its magnetic atoms nearest the interface have 4.0 to 4.2 µB on Mn, against 4.1 µB on Mn at the bare face; inside the slab they have 4.2 µB on Mn", "MnO's cells are counted as magnetic ones, and its slab's moments needn't cancel", "with spins started as in the bulk, the joined cell has 0.0 µB, and its parts 0.0"], "moments_of_the_structures_atoms_bohr_magnetons": [4.16, 0.04, -4.16, -0.04, 4.16, -0.01, -4.16, 0.01, 4.16, 0.0, -4.16, -0.0, 4.16, -0.0, -4.16, 0.0, 4.16, 0.0, -4.16, 0.0, 4.16, 0.0, -4.16, 0.0, 4.15, 0.0, -4.12, 0.0, 4.11, 0.03, -4.1, -0.0, 4.0, -0.02, -4.16, 0.05, 4.16, 0.04, -4.16, -0.04, 4.16, -0.01, -4.16, 0.01, 4.16, 0.0, -4.16, -0.0, 4.16, -0.0, -4.16, 0.0, 4.16, 0.0, -4.16, -0.0, 4.16, 0.0, -4.16, 0.0, 4.15, 0.0, -4.12, 0.0, 4.14, 0.03, -4.12, -0.0, 4.0, -0.02, -4.16, 0.05, 4.16, 0.04, -4.16, -0.04, 4.16, -0.01, -4.16, 0.01, 4.16, 0.0, -4.16, -0.0, 4.16, -0.0, -4.16, 0.0, 4.16, 0.0, -4.16, -0.0, 4.16, 0.0, -4.16, 0.0, 4.15, -0.0, -4.15, 0.0, 4.14, 0.02, -4.13, 0.0, 4.03, -0.03, -4.17, 0.04, 4.16, 0.04, -4.16, -0.04, 4.16, -0.01, -4.16, 0.01, 4.16, 0.0, -4.16, -0.0, 4.16, -0.0, -4.16, 0.0, 4.16, 0.0, -4.16, -0.0, 4.16, 0.0, -4.16, 0.0, 4.15, 0.0, -4.15, 0.0, 4.14, 0.02, -4.12, 0.0, 4.03, -0.02, -4.17, 0.05, -0.0, -0.0, -0.0, -0.0, -0.0, -0.0, -0.0, -0.0, -0.0, -0.0, 0.0, -0.0, -0.01, -0.0, 0.01, -0.03, -0.0, -0.0, -0.0, -0.0, -0.0, -0.0, -0.0, -0.0, -0.0, -0.0, -0.0, -0.0, -0.01, -0.0, 0.01, -0.03, -0.0, -0.0, -0.0, -0.0, -0.0, -0.0, -0.0, -0.0, -0.0, -0.0, -0.0, -0.0, -0.01, -0.0, 0.01, -0.03], "structure": {"cell_A": [[0.0, 6.158, 0.0], [-12.565, 0.0, 0.0], [0.0, 0.0, 56.0]], "symbols": "Mn O Mn O Mn O Mn O Mn O Mn O Mn O Mn O Mn O Mn O Mn O Mn O Mn O Mn O Mn O Mn O Mn O Mn O Mn O Mn O Mn O Mn O Mn O Mn O Mn O Mn O Mn O Mn O Mn O Mn O Mn O Mn O Mn O Mn O Mn O Mn O Mn O Mn O Mn O Mn O Mn O Mn O Mn O Mn O Mn O Mn O Mn O Mn O Mn O Mn O Mn O Mn O Mn O Mn O Mn O Mn O Mn O Mn O Mn O Mn O Mn O Mn O Mn O Mn O Mn O Mn O Mn O Mn O Mn O Mn O Mn O Mn O Cs Au Cs Au Cs Au Cs Au Cs Au Cs Au Cs Au Cs Au Cs Au Cs Au Cs Au Cs Au Cs Au Cs Au Cs Au Cs Au Cs Au Cs Au Cs Au Cs Au Cs Au Cs Au Cs Au Cs Au", "substrate_atoms": 144, "positions_from_the_learned_potential_A": [[-9.42, 5.66, 7.3], [-7.85, 1.04, 7.3], [-9.42, 2.58, 7.3], [-7.85, 4.12, 7.3], [-7.85, 1.1, 9.5], [-9.42, 2.64, 9.5], [-7.85, 4.18, 9.5], [-9.42, 5.72, 9.5], [-9.42, 2.7, 11.7], [-7.85, 4.24, 11.7], [-9.42, 5.78, 11.7], [-7.85, 1.16, 11.7], [-7.85, 4.3, 13.9], [-9.42, 5.84, 13.9], [-7.85, 1.23, 13.9], [-9.42, 2.76, 13.9], [-9.42, 5.91, 16.09], [-7.85, 1.29, 16.09], [-9.42, 2.83, 16.09], [-7.85, 4.37, 16.09], [-7.85, 1.35, 18.29], [-9.42, 2.89, 18.29], [-7.85, 4.43, 18.29], [-9.42, 5.97, 18.29], [-9.42, 2.95, 20.49], [-7.85, 4.49, 20.49], [-9.42, 6.03, 20.49], [-7.85, 1.41, 20.49], [-7.85, 4.56, 22.69], [-9.42, 6.1, 22.69], [-7.85, 1.48, 22.69], [-9.42, 3.02, 22.69], [-9.42, -0.0, 24.89], [-7.85, 1.54, 24.89], [-9.42, 3.08, 24.89], [-7.85, 4.62, 24.89], [-6.28, 5.66, 7.3], [-4.71, 1.04, 7.3], [-6.28, 2.58, 7.3], [-4.71, 4.12, 7.3], [-4.71, 1.1, 9.5], [-6.28, 2.64, 9.5], [-4.71, 4.18, 9.5], [-6.28, 5.72, 9.5], [-6.28, 2.7, 11.7], [-4.71, 4.24, 11.7], [-6.28, 5.78, 11.7], [-4.71, 1.16, 11.7], [-4.71, 4.3, 13.9], [-6.28, 5.84, 13.9], [-4.71, 1.23, 13.9], [-6.28, 2.76, 13.9], [-6.28, 5.91, 16.09], [-4.71, 1.29, 16.09], [-6.28, 2.83, 16.09], [-4.71, 4.37, 16.09], [-4.71, 1.35, 18.29], [-6.28, 2.89, 18.29], [-4.71, 4.43, 18.29], [-6.28, 5.97, 18.29], [-6.28, 2.95, 20.49], [-4.71, 4.49, 20.49], [-6.28, 6.03, 20.49], [-4.71, 1.41, 20.49], [-4.71, 4.56, 22.69], [-6.28, 6.1, 22.69], [-4.71, 1.48, 22.69], [-6.28, 3.02, 22.69], [-6.28, -0.0, 24.89], [-4.71, 1.54, 24.89], [-6.28, 3.08, 24.89], [-4.71, 4.62, 24.89], [-3.14, 5.66, 7.3], [-1.57, 1.04, 7.3], [-3.14, 2.58, 7.3], [-1.57, 4.12, 7.3], [-1.57, 1.1, 9.5], [-3.14, 2.64, 9.5], [-1.57, 4.18, 9.5], [-3.14, 5.72, 9.5], [-3.14, 2.7, 11.7], [-1.57, 4.24, 11.7], [-3.14, 5.78, 11.7], [-1.57, 1.16, 11.7], [-1.57, 4.3, 13.9], [-3.14, 5.84, 13.9], [-1.57, 1.23, 13.9], [-3.14, 2.76, 13.9], [-3.14, 5.91, 16.09], [-1.57, 1.29, 16.09], [-3.14, 2.83, 16.09], [-1.57, 4.37, 16.09], [-1.57, 1.35, 18.29], [-3.14, 2.89, 18.29], [-1.57, 4.43, 18.29], [-3.14, 5.97, 18.29], [-3.14, 2.95, 20.49], [-1.57, 4.49, 20.49], [-3.14, 6.03, 20.49], [-1.57, 1.41, 20.49], [-1.57, 4.56, 22.69], [-3.14, 6.1, 22.69], [-1.57, 1.48, 22.69], [-3.14, 3.02, 22.69], [-3.14, -0.0, 24.89], [-1.57, 1.54, 24.89], [-3.14, 3.08, 24.89], [-1.57, 4.62, 24.89], [-12.56, 5.66, 7.3], [-10.99, 1.04, 7.3], [-12.56, 2.58, 7.3], [-10.99, 4.12, 7.3], [-10.99, 1.1, 9.5], [-12.56, 2.64, 9.5], [-10.99, 4.18, 9.5], [-12.56, 5.72, 9.5], [-12.56, 2.7, 11.7], [-10.99, 4.24, 11.7], [-12.56, 5.78, 11.7], [-10.99, 1.16, 11.7], [-10.99, 4.3, 13.9], [-12.56, 5.84, 13.9], [-10.99, 1.23, 13.9], [-12.56, 2.76, 13.9], [-12.56, 5.91, 16.09], [-10.99, 1.29, 16.09], [-12.56, 2.83, 16.09], [-10.99, 4.37, 16.09], [-10.99, 1.35, 18.29], [-12.56, 2.89, 18.29], [-10.99, 4.43, 18.29], [-12.56, 5.97, 18.29], [-12.56, 2.95, 20.49], [-10.99, 4.49, 20.49], [-12.56, 6.03, 20.49], [-10.99, 1.41, 20.49], [-10.99, 4.56, 22.69], [-12.56, 6.1, 22.69], [-10.99, 1.48, 22.69], [-12.56, 3.02, 22.69], [0.0, 0.0, 24.89], [-10.99, 1.54, 24.89], [0.0, 3.08, 24.89], [-10.99, 4.62, 24.89], [-1.59, 3.15, 48.7], [-3.69, 0.07, 48.55], [-1.6, 0.07, 45.69], [-3.7, 3.15, 45.75], [-1.6, 3.15, 42.76], [-3.69, 0.07, 42.76], [-1.6, 0.07, 39.79], [-3.69, 3.15, 39.79], [-1.6, 3.15, 36.83], [-3.69, 0.07, 36.83], [-1.6, 0.07, 33.86], [-3.69, 3.15, 33.86], [-1.59, 3.12, 30.88], [-3.72, 0.05, 30.95], [-1.6, 0.04, 28.11], [-3.64, 3.11, 27.85], [-5.78, 3.15, 48.7], [-7.88, 0.07, 48.55], [-5.78, 0.07, 45.69], [-7.89, 3.15, 45.75], [-5.79, 3.15, 42.76], [-7.88, 0.07, 42.76], [-5.79, 0.07, 39.79], [-7.88, 3.15, 39.79], [-5.79, 3.15, 36.83], [-7.88, 0.07, 36.83], [-5.79, 0.07, 33.86], [-7.88, 3.15, 33.86], [-5.78, 3.12, 30.88], [-7.9, 0.05, 30.95], [-5.77, 0.04, 28.12], [-7.89, 3.11, 27.86], [-9.97, 3.15, 48.7], [-12.07, 0.07, 48.55], [-9.97, 0.07, 45.69], [-12.07, 3.15, 45.75], [-9.97, 3.15, 42.76], [-12.07, 0.07, 42.76], [-9.97, 0.07, 39.79], [-12.07, 3.15, 39.79], [-9.97, 3.15, 36.83], [-12.07, 0.07, 36.83], [-9.97, 0.07, 33.86], [-12.07, 3.15, 33.86], [-9.98, 3.13, 30.87], [-12.06, 0.05, 30.93], [-9.98, 0.06, 28.11], [-12.12, 3.11, 27.84]], "relaxed_positions_A": [[-9.42, 5.66, 7.3], [-7.85, 1.04, 7.3], [-9.42, 2.58, 7.3], [-7.85, 4.12, 7.3], [-7.85, 1.1, 9.5], [-9.42, 2.64, 9.5], [-7.85, 4.18, 9.5], [-9.42, 5.72, 9.5], [-9.42, 2.7, 11.7], [-7.85, 4.24, 11.7], [-9.42, 5.78, 11.7], [-7.85, 1.16, 11.7], [-7.85, 4.3, 13.9], [-9.42, 5.84, 13.9], [-7.85, 1.23, 13.9], [-9.42, 2.76, 13.9], [-9.42, 5.91, 16.09], [-7.85, 1.29, 16.09], [-9.42, 2.83, 16.09], [-7.85, 4.37, 16.09], [-7.85, 1.35, 18.29], [-9.42, 2.89, 18.29], [-7.85, 4.43, 18.29], [-9.42, 5.97, 18.29], [-9.43, 2.95, 20.49], [-7.85, 4.49, 20.49], [-9.43, 6.04, 20.49], [-7.85, 1.42, 20.49], [-7.85, 4.52, 22.67], [-9.43, 6.1, 22.64], [-7.85, 1.51, 22.68], [-9.43, 3.01, 22.71], [-9.4, 0.01, 24.73], [-7.85, 1.5, 24.83], [-9.4, 3.09, 25.01], [-7.85, 4.65, 24.81], [-6.28, 5.66, 7.3], [-4.71, 1.04, 7.3], [-6.28, 2.58, 7.3], [-4.71, 4.12, 7.3], [-4.71, 1.1, 9.5], [-6.28, 2.64, 9.5], [-4.71, 4.18, 9.5], [-6.28, 5.72, 9.5], [-6.28, 2.7, 11.7], [-4.71, 4.24, 11.7], [-6.28, 5.78, 11.7], [-4.71, 1.16, 11.7], [-4.71, 4.3, 13.9], [-6.28, 5.84, 13.9], [-4.71, 1.23, 13.9], [-6.28, 2.76, 13.9], [-6.28, 5.91, 16.09], [-4.71, 1.29, 16.09], [-6.28, 2.83, 16.09], [-4.71, 4.37, 16.09], [-4.71, 1.35, 18.29], [-6.28, 2.89, 18.29], [-4.71, 4.43, 18.29], [-6.28, 5.97, 18.29], [-6.27, 2.95, 20.49], [-4.7, 4.49, 20.5], [-6.27, 6.04, 20.49], [-4.7, 1.42, 20.5], [-4.71, 4.52, 22.71], [-6.27, 6.1, 22.64], [-4.71, 1.51, 22.72], [-6.28, 3.01, 22.71], [-6.31, 0.01, 24.73], [-4.74, 1.5, 24.9], [-6.3, 3.09, 25.0], [-4.74, 4.64, 24.88], [-3.14, 5.66, 7.3], [-1.57, 1.04, 7.3], [-3.14, 2.58, 7.3], [-1.57, 4.12, 7.3], [-1.57, 1.1, 9.5], [-3.14, 2.64, 9.5], [-1.57, 4.18, 9.5], [-3.14, 5.72, 9.5], [-3.14, 2.7, 11.7], [-1.57, 4.24, 11.7], [-3.14, 5.78, 11.7], [-1.57, 1.16, 11.7], [-1.57, 4.3, 13.9], [-3.14, 5.84, 13.9], [-1.57, 1.23, 13.9], [-3.14, 2.76, 13.9], [-3.14, 5.91, 16.09], [-1.57, 1.29, 16.09], [-3.14, 2.83, 16.09], [-1.57, 4.37, 16.09], [-1.57, 1.35, 18.29], [-3.14, 2.89, 18.29], [-1.57, 4.43, 18.29], [-3.14, 5.97, 18.29], [-3.13, 2.95, 20.5], [-1.57, 4.49, 20.52], [-3.14, 6.04, 20.51], [-1.57, 1.42, 20.51], [-1.57, 4.52, 22.74], [-3.14, 6.1, 22.7], [-1.57, 1.51, 22.75], [-3.14, 3.01, 22.75], [-3.17, 0.01, 24.81], [-1.57, 1.5, 24.94], [-3.15, 3.1, 25.06], [-1.57, 4.65, 24.92], [-12.56, 5.66, 7.3], [-10.99, 1.04, 7.3], [-12.56, 2.58, 7.3], [-10.99, 4.12, 7.3], [-10.99, 1.1, 9.5], [-12.56, 2.64, 9.5], [-10.99, 4.18, 9.5], [-12.56, 5.72, 9.5], [-12.56, 2.7, 11.7], [-10.99, 4.24, 11.7], [-12.56, 5.78, 11.7], [-10.99, 1.16, 11.7], [-10.99, 4.3, 13.9], [-12.56, 5.84, 13.9], [-10.99, 1.23, 13.9], [-12.56, 2.76, 13.9], [-12.56, 5.91, 16.09], [-10.99, 1.29, 16.09], [-12.56, 2.83, 16.09], [-10.99, 4.37, 16.09], [-10.99, 1.35, 18.29], [-12.56, 2.89, 18.29], [-10.99, 4.43, 18.29], [-12.56, 5.97, 18.29], [-12.57, 2.95, 20.5], [-11.0, 4.49, 20.5], [-12.57, 6.04, 20.51], [-11.0, 1.42, 20.5], [-11.0, 4.52, 22.71], [-12.57, 6.1, 22.7], [-11.0, 1.51, 22.72], [-12.57, 3.01, 22.75], [0.03, 0.01, 24.81], [-10.96, 1.5, 24.9], [0.01, 3.1, 25.06], [-10.96, 4.64, 24.89], [-1.6, 3.13, 48.61], [-3.7, 0.05, 48.47], [-1.6, 0.06, 45.6], [-3.7, 3.13, 45.67], [-1.6, 3.13, 42.67], [-3.7, 0.05, 42.67], [-1.6, 0.05, 39.71], [-3.7, 3.13, 39.71], [-1.6, 3.13, 36.74], [-3.7, 0.05, 36.74], [-1.6, 0.05, 33.78], [-3.7, 3.13, 33.78], [-1.6, 3.12, 30.82], [-3.7, 0.05, 30.88], [-1.6, 0.04, 27.93], [-3.63, 3.11, 27.77], [-5.79, 3.13, 48.61], [-7.88, 0.05, 48.47], [-5.79, 0.06, 45.6], [-7.89, 3.13, 45.67], [-5.79, 3.13, 42.67], [-7.88, 0.05, 42.67], [-5.79, 0.05, 39.71], [-7.88, 3.13, 39.71], [-5.79, 3.13, 36.74], [-7.88, 0.05, 36.74], [-5.79, 0.05, 33.78], [-7.88, 3.13, 33.78], [-5.8, 3.12, 30.79], [-7.89, 0.05, 30.86], [-5.73, 0.04, 27.94], [-7.89, 3.11, 27.58], [-9.97, 3.13, 48.61], [-12.07, 0.05, 48.47], [-9.97, 0.06, 45.6], [-12.08, 3.13, 45.67], [-9.98, 3.13, 42.67], [-12.07, 0.05, 42.67], [-9.98, 0.05, 39.71], [-12.07, 3.13, 39.71], [-9.98, 3.13, 36.74], [-12.07, 0.05, 36.74], [-9.98, 0.05, 33.78], [-12.07, 3.13, 33.78], [-9.96, 3.13, 30.78], [-12.07, 0.05, 30.87], [-10.04, 0.05, 27.93], [-12.13, 3.12, 27.78]], "largest_force_eV_per_A": 0.058}, "run_times": ["structure search with the learned potential PET-MAD and D3 (192 atoms): 85 s on 16 vCPUs (AMD EPYC).", "r²SCAN+rVV10 potentials and edges of a bulk crystal in our DFT code, 2 runs (2 to 4 atoms): 4 to 5 s each on 16 vCPUs (AMD EPYC).", "HSE06 band edges of a bulk crystal in our DFT code, 2 runs (2 to 4 atoms): 5 to 9 s each on 16 vCPUs (AMD EPYC).", "r²SCAN+rVV10 relaxation of a slab in our DFT code (192 atoms): 2,607 s on 60 vCPUs (Intel Xeon).", "r²SCAN+rVV10 single point of a slab in our DFT code (192 atoms): 542 s on 60 vCPUs (Intel Xeon).", "r²SCAN+rVV10 relaxation of a slab in our DFT code, 2 runs (48 to 144 atoms): 67 to 138 s each on 16 vCPUs (AMD EPYC, Intel Xeon).", "r²SCAN+rVV10 single point of a slab in our DFT code, 2 runs (48 to 144 atoms): 51 to 90 s each on 16 vCPUs (AMD EPYC, Intel Xeon)."]}